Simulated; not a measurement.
{"material": "amorphous Si₄₉La₂₉Sc₂₂ oxynitride with 12% N", "family": "silicate, aluminate and oxynitride glasses", "design": {"Al": 0, "Mg": 0, "Sr": 0, "La": 29, "Y": 0, "Sc": 22, "Ta": 0, "Ti": 0, "nitrogen": 12}, "nominal_atomic_percent": {"Si": 18.52, "La": 10.96, "Sc": 8.31, "O": 54.74, "N": 7.46}, "method": "One small cell of this glass, which a learned potential quenched from the melt. r²SCAN in the DFT code relaxed the atoms without spin, in a cell whose volume the potential had set, and HSE06 was run on the result. A gap lies between a cell's highest filled and lowest empty levels at Γ, so tail and defect states count. The formation energy is from the elements' crystals and O₂ and N₂ molecules, with no correction. The quench is many orders of magnitude faster than any real melt's, and the glass has no hydrogen or pores, so a deposited film may be denser or lighter. This composition may crystallise, unmix or lose nitrogen when it is really melted.", "check_against_measurements": "None of these values has been checked against measurements.", "atoms_in_the_cell": {"La": 9, "N": 6, "O": 45, "Sc": 7, "Si": 15}, "shows_crystalline_order": false, "formation_energy_ev_per_atom": -3.087, "r2scan_gap_ev": 3.768, "hse06_gap_ev": 4.93, "relaxation": {"converged": true, "steps": 5, "energy_change_ev": -0.134, "largest_force_left_ev_per_angstrom": 0.051}, "structure_from_the_learned_potential": {"cubic_cell_side_angstrom": 10.4, "positions_angstrom": {"La": [[2.867, 3.545, 8.461], [7.423, 8.214, 8.158], [3.017, 1.525, 5.038], [9.772, 9.851, 5.763], [7.738, 5.537, 2.078], [2.982, 1.105, 0.796], [1.77, 7.695, 3.053], [7.134, 1.315, 10.284], [6.455, 1.595, 6.475]], "N": [[9.287, 0.23, 2.306], [3.657, 6.898, 5.126], [10.122, 7.382, 6.654], [4.349, 3.107, 1.918], [2.543, 4.018, 5.277], [6.81, 1.721, 2.295]], "O": [[7.74, 10.039, 6.683], [8.189, 9.721, 9.876], [8.441, 6.101, 4.761], [5.204, 2.323, 4.502], [10.303, 3.379, 5.053], [3.976, 1.69, 7.094], [2.157, 1.063, 8.966], [1.121, 0.03, 4.221], [9.56, 2.074, 10.189], [1.807, 3.296, 0.238], [8.444, 1.476, 4.504], [4.414, 0.556, 2.939], [1.276, 4.172, 2.832], [5.645, 10.073, 8.818], [5.921, 7.538, 6.386], [9.632, 4.878, 0.662], [3.529, 8.104, 7.611], [0.682, 5.913, 4.567], [7.605, 3.648, 5.491], [0.218, 6.48, 9.16], [3.596, 6.138, 2.616], [1.456, 6.366, 1.106], [0.56, 9.254, 9.296], [6.594, 4.161, 0.625], [1.588, 9.828, 7.055], [10.033, 8.138, 4.05], [5.879, 7.666, 9.88], [4.032, 4.757, 10.223], [1.221, 9.583, 1.702], [2.327, 5.728, 7.312], [5.689, 9.743, 1.099], [4.704, 8.338, 3.166], [4.896, 2.349, 9.831], [6.89, 9.831, 3.516], [7.922, 2.386, 8.196], [10.372, 3.66, 8.116], [8.829, 3.652, 2.954], [1.229, 1.681, 2.301], [7.764, 5.83, 7.628], [9.384, 7.357, 1.02], [3.569, 9.41, 10.036], [6.008, 5.979, 3.81], [10.176, 1.066, 7.828], [4.333, 9.693, 5.871], [4.783, 4.827, 6.567]], "Sc": [[2.762, 4.685, 1.483], [3.723, 10.22, 7.918], [0.061, 3.137, 1.341], [6.66, 5.539, 5.922], [9.647, 5.496, 7.658], [9.702, 9.296, 0.589], [1.494, 7.616, 7.852]], "Si": [[9.807, 6.876, 5.056], [0.973, 0.119, 8.408], [4.618, 6.743, 3.681], [5.473, 9.686, 2.723], [1.13, 4.325, 4.436], [4.401, 8.085, 6.221], [5.151, 9.06, 10.068], [0.527, 0.291, 2.725], [3.331, 5.358, 6.028], [5.078, 3.659, 0.432], [0.024, 6.261, 0.36], [7.883, 0.724, 3.088], [8.765, 3.15, 4.495], [9.496, 2.393, 8.585], [5.314, 2.131, 2.908]]}}, "structure_relaxed_by_dft": {"cubic_cell_side_angstrom": 10.4, "positions_angstrom": {"La": [[2.857, 3.572, 8.482], [7.402, 8.184, 8.207], [3.032, 1.518, 5.047], [9.75, 9.825, 5.756], [7.721, 5.515, 2.088], [2.972, 1.118, 0.811], [1.759, 7.722, 3.026], [7.145, 1.327, 10.275], [6.481, 1.542, 6.475]], "N": [[9.265, 0.222, 2.315], [3.654, 6.919, 5.14], [10.156, 7.374, 6.622], [4.338, 3.127, 1.939], [2.554, 4.023, 5.25], [6.802, 1.747, 2.29]], "O": [[7.745, 10.038, 6.681], [8.181, 9.729, 9.907], [8.468, 6.059, 4.779], [5.203, 2.308, 4.526], [10.302, 3.399, 5.046], [3.976, 1.682, 7.096], [2.146, 1.071, 8.959], [1.117, 0.033, 4.214], [9.586, 2.05, 10.181], [1.799, 3.32, 0.254], [8.454, 1.482, 4.516], [4.408, 0.559, 2.933], [1.258, 4.156, 2.809], [5.64, 10.056, 8.826], [5.935, 7.529, 6.395], [9.635, 4.868, 0.644], [3.541, 8.102, 7.627], [0.706, 5.917, 4.525], [7.606, 3.647, 5.496], [0.234, 6.45, 9.14], [3.576, 6.162, 2.622], [1.435, 6.375, 1.092], [0.536, 9.273, 9.303], [6.589, 4.16, 0.614], [1.598, 9.796, 7.074], [10.016, 8.119, 4.014], [5.853, 7.659, 9.91], [4.023, 4.764, 10.24], [1.19, 9.596, 1.701], [2.312, 5.731, 7.286], [5.703, 9.75, 1.114], [4.736, 8.341, 3.172], [4.878, 2.354, 9.853], [6.888, 9.863, 3.547], [7.948, 2.381, 8.197], [0.012, 3.639, 8.113], [8.834, 3.638, 2.946], [1.201, 1.678, 2.282], [7.802, 5.83, 7.611], [9.359, 7.351, 0.958], [3.566, 9.424, 10.063], [5.993, 5.971, 3.808], [10.167, 1.048, 7.801], [4.373, 9.701, 5.913], [4.781, 4.852, 6.571]], "Sc": [[2.754, 4.699, 1.486], [3.729, 10.218, 7.941], [0.055, 3.141, 1.337], [6.68, 5.548, 5.936], [9.668, 5.471, 7.614], [9.68, 9.298, 0.578], [1.498, 7.607, 7.842]], "Si": [[9.828, 6.862, 5.027], [0.969, 0.122, 8.395], [4.611, 6.754, 3.691], [5.482, 9.703, 2.733], [1.136, 4.326, 4.409], [4.42, 8.085, 6.244], [5.141, 9.053, 10.094], [0.505, 0.297, 2.728], [3.336, 5.356, 6.013], [5.072, 3.67, 0.445], [0.007, 6.251, 0.339], [7.877, 0.752, 3.095], [8.765, 3.164, 4.493], [9.519, 2.384, 8.579], [5.311, 2.152, 2.922]]}}, "run_times": ["a learned potential's quench at 7 K/ps in LAMMPS, 4 melts to a run, 4 runs (397 to 402 atoms): 2,576 to 5,337 s each on 4 vCPUs (AMD EPYC, Intel Xeon).", "a learned potential's quench of 6 small cells in LAMMPS (82 atoms): 273 s on 4 vCPUs (AMD EPYC).", "r²SCAN relaxation, 6 runs (77 to 82 atoms): 35 to 75 s each on 16 vCPUs (AMD EPYC).", "r²SCAN single point, 6 runs (77 to 82 atoms): 11 to 13 s each on 16 vCPUs (AMD EPYC, Intel Xeon).", "HSE06 single point, 6 runs (77 to 82 atoms): 21 to 33 s each on 16 vCPUs (AMD EPYC, Intel Xeon)."]}